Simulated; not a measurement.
{"film": "amorphous In–Ga–Zn oxide (In:Ga:Zn = 4:1:1)", "defect": "one added F", "series": "Added F atoms in amorphous In–Ga–Zn oxide (In:Ga:Zn = 4:1:1), from site to site", "method": "Plane-wave PAW DFT in our DFT code, at the one k-point (¼, ¼, ¼) and at the film's own fixed lattice. r²SCAN found the structures, with the middle of a smooth cutoff at 330 eV in the searches and then at 540 eV. HSE06, DD-PBE0 and HISS are single points at those structures, at 510 eV. DD-PBE0 has 1/ε∞ = 0.257 of exact exchange, by the film's calculated ε∞, and HISS is a double range-separated hybrid. An even number of electrons was relaxed without spin, and then tested for a lower magnetic state in r²SCAN, but not in the hybrids. \"HSE06, relaxed\" is no single point, but has each structure converged again in HSE06. At each charge DFT relaxed starting structures about the site. Where a first round of those gave a form of the wanted sort, with an even number of electrons, a learned potential proposed more. The lowest form of that sort was taken, which needn't be the lowest in the cell. Where hops were searched, it then settled, step by step, into any lower minimum that it reaches with its charge kept, either over less than 0.2 eV or, if that minimum is no hop away, by a way no higher than its lowest hop. The film wasn't annealed about it. Only the ion F⁻ was searched, between the film's atoms or in the place of an O that it pushes out. The first starts lay within about 3.5 Å of the chosen O, and were followed wherever they relaxed to. A hop moves the defect by over 1.5 Å, or changes which anions are bonded to each other. It keeps its charge all the way, and in r²SCAN has a barrier back of at least 0.15 eV. Ways on which the charge leaves for a band weren't aimed at, and don't count. A move of under 2.5 Å counts only if the ion both loses a metal and gains one. Changing places with an O was hardly searched. A hop may only cross the void that it's in, and leaving that can take several times as much, so the lowest doesn't show how mobile it is. A hop's barrier is r²SCAN's highest saddle over the start, with no zero-point energy or correction for images. Where it has several, those within 0.1 eV of that one were tested too, and some lower ones, as where its prefactor is large. Its rate adds the waiting time over any of them that lengthens the wait by a quarter or more in some method. An untested one may still be the slowest. A rate is along that one way, and counts no time in any minimum but the start. A hop's end may fall further. A single hop may be undone, so these aren't the activation energies of diffusion. Climbing-image nudged elastic bands (NEBs) ran towards the likeliest neighbouring minima. A saddle was sought at each hump, and any that converged was relaxed down both sides, until saddles, or NEBs with no hump, joined the two ends, or a few rounds had run. The lowest hops found are given, with each sort of end in turn. Rates are from harmonic transition-state theory with quantum modes and no thermal expansion, times Skodje and Truhlar's tunnelling factor for a parabolic barrier. A prefactor is one saddle's rate divided by exp(−barrier/kT), so it includes the zero-point energy, which the barrier leaves out. Every method's rate has r²SCAN's prefactor, in which any other mode within 15 cm⁻¹ of zero counts as 15. The modes are the whole cell's, at the lower cutoff. Structures and charges are r²SCAN's. A way that was still unjoined after a few rounds of NEBs was dropped, unless those put it under every joined hop, in which case more were run. In, Ga and Zn count as bonded to O, F or N within 2.65, 2.35 and 2.5 Å, and to Cl within 0.35 more. Two anions are bonded within 2.1 Å, or 2.3 with Cl. A metal's count of O leaves out an added O₂. Its bond to O is broken or made if it passes that length by 0.15 Å on both sides.", "film's_making": "The film is modelled by 7 cubic, periodic and stoichiometric cells of 174 atoms, with no surface and no hydrogen of their own. A learned potential cooled each from a melt, at 10 K/ps from 1,900 to 700 K, at no pressure. 1 more of this film's cells was dropped for beginning to crystallise. r²SCAN relaxed the cells to zero pressure, though a cube keeps a shear stress of about 1 GPa, and aged them: it put a vacancy (neutral, and +2) or a proton at each O, or a hydride beside each metal atom, relaxed, undid that and relaxed again, and kept any form that was over 0.04 eV lower with no O–O or metal–metal bond. A wider search can still find lower ones. A sputtered or ALD film isn't made so, and its structure may differ.", "known_errors": "At 14 sites of seven such defects in two compositions, r²SCAN's search was repeated with about twice the starts and paths. Two, of F and Cl in an O's place, found lower starts and hadn't ended. Of the others' 14 lowest barriers, eight stayed within 0.05 eV, and six fell, by 3 to 23%, so a lower hop is often missed. Converged again in cells four times as large, in r²SCAN at the lower cutoff, 13 barriers moved by 0.06 eV (root mean square; 4% of their mean), and one of them by about 20%. Another, which moves 26 atoms, didn't converge there. At the same structures, 94 r²SCAN barriers, none of them O₂'s, differed in VASP by 0.05 eV (root mean square; 4% of their mean), and the oxide ion's by 9%. Against the RPA at the same structures, 131 barriers of F, Cl, N₂ and the oxide ion differed by 8% in r²SCAN, 4% in HSE06, 5% in DD-PBE0 and 14% in HISS (root mean squares, over their mean of 1.3 eV). These defects' prefactors weren't tested, and nor was the harmonic approximation.", "lab_check": "We know of no measured barrier or rate that is surely this defect's, so these values are unchecked.", "cell": {"atoms": "In48 Ga12 Zn12 O102", "side_Å": 13.18, "film's_density_g/cm³": 6.37}, "site": "cell 3, site 166, an O that was chosen at random, apart from its cell's others", "charges": [{"charge": "−1", "start": {"it_is": "a fluoride ion", "its_anions": [{"atom": "F", "its_metals_(and_how_many_O_each_has)": "In at 2.15 Å (5 O), In at 2.16 Å (5 O), Zn at 2.48 Å (4 O)", "Bader_charge_e": -0.81}]}, "search": "21 relaxations at neighbouring places, 25 NEBs and 26 saddles, some of which may be the same", "hops": [{"hop": "F moves to another place", "its_move_Å": 3.16, "its_metals": {"kept": "Zn", "lost": "In2", "gained": "InZn"}, "saddles_on_the_way": 2, "film's_change": {"furthest_move": "F by 3.16 Å", "move_over_0.5_Å": "1 F, 4 O and 1 Zn", "bonds_broken": "1 In–O and 1 Zn–O", "bonds_made": "4 In–O, 1 Ga–O and 1 Zn–O"}, "saddle": {"its_unstable_mode_moves_most": "F", "its_anions": [{"atom": "F", "its_metals_(and_how_many_O_each_has)": "Zn at 2.05 Å (4 O), Zn at 2.06 Å (3 O), In at 2.36 Å (6 O), In at 2.54 Å (4 O)", "Bader_charge_e": -0.81}], "atoms_within_3.5_Å_of_the_moving_F_xyz": "F 0.00 0.00 0.00; Zn -1.29 0.32 1.57; Zn 0.84 0.26 -1.86; In 1.84 0.94 1.14; O 2.09 -1.10 0.00; O -0.96 0.89 -2.15; In 0.56 -2.41 -0.58; O -2.51 -0.55 0.24; O -0.02 1.70 2.01; Ga -2.49 0.18 -1.45; O 0.68 -1.62 -2.59; O -1.01 -1.16 2.77; O 1.69 2.82 -0.02; O -0.99 -3.20 0.53; O 2.02 -0.27 2.80", "imaginary_wavenumber_cm⁻¹": 47}, "end": {"it_is": "a fluoride ion", "its_anions": [{"atom": "F", "its_metals_(and_how_many_O_each_has)": "Zn at 2.04 Å (4 O), Zn at 2.11 Å (4 O), In at 2.26 Å (6 O)", "Bader_charge_e": -0.8}]}, "end_over_the_start_eV": {"r²SCAN": 1.06, "HSE06": 1.11, "DD-PBE0": 1.11, "HISS": 1.29, "HSE06, relaxed": 1.06}, "barrier_eV": {"r²SCAN": 1.39, "HSE06": 1.46, "DD-PBE0": 1.47, "HISS": 1.66, "HSE06, relaxed": 1.45}, "barrier's_range_across_methods": {"eV": 0.27, "percent_of_their_mean": 18}, "zero-point_change_eV": -0.06, "rates": {"100 °C": {"prefactor_THz": 120.0, "log10_of_the_rate_per_second": {"r²SCAN": -4.6, "HSE06": -5.7, "DD-PBE0": -5.8, "HISS": -8.3, "HSE06, relaxed": -5.6}, "range_in_decades": 3.7}, "250 °C": {"prefactor_THz": 98.0, "log10_of_the_rate_per_second": {"r²SCAN": 0.6, "HSE06": -0.1, "DD-PBE0": -0.2, "HISS": -2.0, "HSE06, relaxed": 0.0}, "range_in_decades": 2.6}, "400 °C": {"prefactor_THz": 91.0, "log10_of_the_rate_per_second": {"r²SCAN": 3.6, "HSE06": 3.0, "DD-PBE0": 2.9, "HISS": 1.5, "HSE06, relaxed": 3.1}, "range_in_decades": 2.0}}}, {"hop": "F moves to another place", "its_move_Å": 3.64, "its_metals": {"kept": "none", "lost": "In2Zn", "gained": "In2Ga"}, "saddles_on_the_way": 2, "film's_change": {"furthest_move": "F by 3.64 Å", "move_over_0.5_Å": "1 F, 4 O and 2 Zn", "bonds_broken": "2 In–O and 2 Zn–O", "bonds_made": "5 In–O, 1 Ga–O and 2 Zn–O"}, "saddle": {"its_unstable_mode_moves_most": "F", "its_anions": [{"atom": "F", "its_metals_(and_how_many_O_each_has)": "Zn at 2.07 Å (3 O), In at 2.31 Å (5 O)", "Bader_charge_e": -0.82}], "atoms_within_3.5_Å_of_the_moving_F_xyz": "F 0.00 0.00 0.00; Zn 0.08 0.72 1.94; In 2.13 0.53 -0.72; O -2.22 -0.11 -1.34; O 1.88 1.19 1.39; O 0.77 1.16 -2.26; In -0.57 -0.90 -2.49; In -1.91 1.91 -0.22; O -1.78 1.14 1.71; O 1.47 -1.30 -2.08; O 1.07 -2.18 1.51; In 1.79 -2.44 -0.40; In -2.54 -1.98 -0.11; O -1.02 -2.90 -1.20; O 3.25 -1.00 0.31", "imaginary_wavenumber_cm⁻¹": 82}, "end": {"it_is": "a fluoride ion", "its_anions": [{"atom": "F", "its_metals_(and_how_many_O_each_has)": "In at 2.08 Å (5 O), Ga at 2.18 Å (4 O), In at 2.33 Å (5 O)", "Bader_charge_e": -0.81}]}, "end_over_the_start_eV": {"r²SCAN": 0.76, "HSE06": 0.71, "DD-PBE0": 0.71, "HISS": 0.76, "HSE06, relaxed": 0.71}, "barrier_eV": {"r²SCAN": 1.48, "HSE06": 1.57, "DD-PBE0": 1.57, "HISS": 1.7, "HSE06, relaxed": 1.57}, "barrier's_range_across_methods": {"eV": 0.22, "percent_of_their_mean": 14}, "zero-point_change_eV": -0.02, "rates": {"100 °C": {"prefactor_THz": 19.0, "log10_of_the_rate_per_second": {"r²SCAN": -6.7, "HSE06": -7.9, "DD-PBE0": -8.0, "HISS": -9.7, "HSE06, relaxed": -8.0}, "range_in_decades": 3.0}, "250 °C": {"prefactor_THz": 19.0, "log10_of_the_rate_per_second": {"r²SCAN": -1.0, "HSE06": -1.8, "DD-PBE0": -1.9, "HISS": -3.1, "HSE06, relaxed": -1.9}, "range_in_decades": 2.1}, "400 °C": {"prefactor_THz": 19.0, "log10_of_the_rate_per_second": {"r²SCAN": 2.2, "HSE06": 1.6, "DD-PBE0": 1.5, "HISS": 0.6, "HSE06, relaxed": 1.5}, "range_in_decades": 1.7}}}], "barriers_of_the_other_hops_that_were_found,_in_r²SCAN_at_the_lower_cutoff_eV": [1.52, 1.52, 1.65, 1.69, 1.75, 2.21]}], "note_on_the_runs": "A run of rough relaxations has up to four, with the time of all and the steps of the longest.", "run_times": ["rough r²SCAN relaxations of a search, in our DFT code, 6 runs (175 atoms): 202 to 2,369 s each on 4 vCPUs (AMD EPYC, Intel Xeon).", "rough r²SCAN bands, with their saddles and descents, in our DFT code, 25 runs (175 atoms): 699 to 6,262 s each on 4 vCPUs (AMD EPYC, Intel Xeon).", "r²SCAN saddle search and single point, in our DFT code, 2 runs (175 atoms): 350 to 581 s each on 8 vCPUs (AMD EPYC, Intel Xeon).", "single points in HSE06, DD-PBE0, HISS, with the search for lower states, in our DFT code, 4 runs (175 atoms): 738 to 1,611 s each on 16 vCPUs (AMD EPYC, Intel Xeon).", "HSE06 saddle search and single point, in our DFT code, 2 runs (175 atoms): 814 to 1,777 s each on 16 vCPUs (AMD EPYC, Intel Xeon).", "r²SCAN relaxation and single point, in our DFT code, 2 runs (175 atoms): 341 to 387 s each on 8 vCPUs (Intel Xeon).", "HSE06 relaxation and single point, in our DFT code, 2 runs (175 atoms): 504 to 528 s each on 16 vCPUs (AMD EPYC).", "the whole cell's rough r²SCAN force constants, by finite differences, in our DFT code, 3 runs (175 atoms): 234 to 257 s each on one H100."]}